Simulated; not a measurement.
{"reaction": "Rh(C2H4)2(acac) + CH3 → Rh(CH3C(O)CHC(CH2)O)(C2H4)2 + CH4", "what": "Abstraction in the gas: CH3 takes H from C.", "abbreviations": {"acac": "acetylacetonate, C5H7O2"}, "about": "One reaction of two uncharged molecules in the gas. The first is a precursor for atomic layer or chemical vapour deposition, a fragment of one or the product of its earlier exchanges, and the other a co-reactant, etchant, by-product or radical that it may meet. Such reactions run where doses overlap, and are only analogues of those on a surface. The reaction was listed by rule, so the same pair may react faster in another way, and its molecules may never have been made. Each is taken as a monomer, though some, such as BH3 and many of Al's, dimerise. Formulas show which atoms are joined, and no multiple bonds.", "method": {"program": "PySCF 2.15.1, in Gaussian basis sets with density fitting. Elements beyond Kr have scalar-relativistic core potentials, and lighter ones no relativity.", "search": "The learned potential OrbMol-v2 searched each molecule's shapes, conformers and spins. It sought the path from random guesses with the bonds half made, and by drawing the free molecules together, and followed each saddle down on both sides. Isomers of one complex are taken to interconvert freely.", "structures": "The lowest few forms of each molecule and the lowest path's saddles were relaxed in ωB97X-D3(BJ), in def2-TZVP with def2-SVP on C and H. So were that path's intermediates, and the reactants' complex and the deepest one where the potential binds them by over 34 kJ/mol, in one whole spin. That functional also gave the harmonic vibrations (by finite differences), the dipoles, the Mayer bond orders and the Hirshfeld charges, whose free atoms are spherical, spin-restricted Hartree–Fock ones.", "energies": "Single points on those structures in def2-TZVPD, with no counterpoise correction. ωB97M-V is the main method, and each molecule has the spin that is lowest in it. Open shells are unrestricted, and so is a singlet saddle, pair's complex or molecule with a partly filled d shell, where ωB97X-D3(BJ) finds that lower. Those states were tested for stability only in that functional, from which the others start. The d⁰ molecules of Cr, Ru and Os were tested too, unless a doubt says otherwise, but are taken as open shells only where all four functionals prefer that by 8 kJ/mol or more, since exact exchange favours it. Other singlet molecules are restricted and untested. r²SCAN has no exact exchange, and usually puts barriers too low. Spin–orbit coupling is left out, but for the levels of free O, OH and halogen atoms, which are from separate first-order PBE0 runs in our DFT code.", "thermal_terms": "Ideal gases at 1 bar, of rigid rotors with unscaled harmonic vibrations, each in one conformer. The entropy of modes under about 100 cm⁻¹ is damped by Grimme's formula. All the methods share these terms.", "rates": "Transition-state theory from the free reactants over each saddle, with Eckart's tunnelling. That is in series with their meeting, as hard spheres 5 Å across, and with the products' parting, by detailed balance with such a meeting (or for a single product, with its falling apart at kT/h). They're forward rates, in the limit of high pressure, with any complex in a steady state. An error of 10 kJ/mol changes one eightfold at 300 °C. The shared entropies' error can be tenfold too, and isn't in the spread."}, "known_errors": ["Against measurements on small molecules, ωB97M-V missed three of our five marks. Its reaction enthalpies are off by 7 kJ/mol on average (8%) in 27 cases with no transition metal, which passed, and by 20 (24%) in 14 with one, which missed. Its 16 rates of abstraction are off threefold on average, which passed. Its 12 other rates are off twentyfold, and their changes between like cases by 106%, which missed. The worst are its only two of transition metals: Ti(NMe2)4 with NH3 is ten million times too slow, for no known reason, and Fe(CO)4 with H2, which changes spin, 20,000 times too fast. Its 20 activation energies are off by 7 kJ/mol (42%), which missed. In that order CCSD(T), which lacks that Ti case, is off by 6%, 16%, elevenfold, eightfold and 21%. Four more cases have no calculated rate. Nearly all the rates are of silanes and germanes, and none is of Mo, W, Ru, Rh or Ir, nor of an exchange between centres, a silylation, an addition to an oxo or a transfer of O.", "In 47 random cases with a rate, most of them small, a separate search from other random starts gave one over ten times higher in 1 (2%), by 300,000 times, and over ten times lower in 2.", "DFT refines only the potential's lowest saddle for a stage, unless that fails. "], "molecules": {"Rh(C2H4)2(acac)": {"spin": "singlet", "reacting_bonds": ["C–H 1.10 Å, order 0.96"], "charges_e": ["Rh +0.36", "C -0.12"], "dipole_D": 1.29, "symmetry_number": 2}, "CH3": {"spin": "doublet", "dipole_D": 0.0, "symmetry_number": 6}, "Rh(CH3C(O)CHC(CH2)O)(C2H4)2": {"spin": "doublet", "charges_e": ["Rh +0.36"], "dipole_D": 1.66, "symmetry_number": 1}, "CH4": {"spin": "singlet", "reacting_bonds": ["C–H 1.10 Å, order 1.00"], "dipole_D": 0.0, "symmetry_number": 12}}, "reaction_enthalpy_at_298_K_kJ_mol": {"ωB97M-V": -42.9, "PW6B95-D3(BJ)": -51.6, "PBE0-D3(BJ)": -46.8, "r²SCAN-D4": -48.5, "range": "8.7 kJ/mol, 18% of their mean size", "signs": "agree"}, "of_which_zero_point_kJ_mol": 4.9, "reaction_entropy_at_298_K_J_mol_K": -6.9, "ωB97M-V_reaction_free_energy_at_1_bar_kJ_mol": {"100 °C": -40.6, "200 °C": -40.1, "300 °C": -39.6, "400 °C": -39.0}, "paths": [{"whole_spin": "doublet", "tries": 224, "path": "The lowest found. A lower one may exist.", "stages": [{"saddle_between": "the reactants' complex and the products' complex, by descents on the potential, whose saddle is like this one", "imaginary_mode_cm-1": "1657i", "enthalpy_over_the_free_reactants_at_298_K_kJ_mol": {"ωB97M-V": 40.4, "PW6B95-D3(BJ)": 28.8, "PBE0-D3(BJ)": 23.5, "r²SCAN-D4": 21.6, "range": "18.8 kJ/mol, 66% of their mean size", "signs": "agree"}, "of_which_zero_point_kJ_mol": -2.6, "entropy_at_298_K_J_mol_K": -121.6, "parting": ["C–H 1.29 Å, order 0.56"], "forming": ["C–H 1.40 Å, order 0.49"], "charge_on_the_first_reactants_atoms_e": -0.02, "spin_on_them": 0.46, "structure_Å": "Rh 0.00 0.00 0.00; C 0.64 -1.17 -1.63; H 1.71 -0.96 -1.75; H 0.04 -1.01 -2.53; C 0.20 -2.01 -0.61; H -0.76 -2.52 -0.69; H 0.92 -2.46 0.08; C -1.65 0.66 -1.13; H -1.62 0.32 -2.17; H -1.68 1.75 -1.00; C -2.10 -0.18 -0.11; H -2.43 -1.19 -0.32; H -2.48 0.25 0.82; C 0.02 3.36 2.74; H -0.87 3.07 3.31; H 0.78 3.77 3.42; H -0.29 4.13 2.02; C 0.52 2.15 1.98; O -0.33 1.63 1.19; C 1.84 1.71 2.19; H 2.44 2.27 2.90; C 2.45 0.60 1.56; C 3.83 0.24 1.97; H 4.39 -0.28 1.18; H 3.66 -0.68 2.86; H 4.40 1.02 2.48; O 1.91 -0.17 0.70; C 3.42 -1.70 3.80; H 2.56 -2.22 3.36; H 4.35 -2.28 3.83; H 3.19 -1.15 4.72"}], "lowest_complexes_found": [{"what": "the reactants' complex", "enthalpy_over_the_free_reactants_at_298_K_kJ_mol": {"ωB97M-V": -47.7, "PW6B95-D3(BJ)": -46.1, "PBE0-D3(BJ)": -48.6, "r²SCAN-D4": -55.0, "range": "8.9 kJ/mol, 18% of their mean size", "signs": "agree"}, "entropy_at_298_K_J_mol_K": -145.6, "parting": ["C–H 1.10 Å, order 0.95"], "forming": ["C–H 4.50 Å, order 0.00"], "other_bonds_between_the_two": ["Rh–C 2.16 Å, order 0.87"], "charge_on_the_first_reactants_atoms_e": 0.16, "spin_on_them": 0.71}]}], "rates": {"°C": [100, 200, 300, 400], "log10_rate_constant_cm3_per_molecule_and_s": {"ωB97M-V": [-17.6, -16.7, -16.0, -15.5], "PW6B95-D3(BJ)": [-16.1, -15.4, -15.0, -14.6], "PBE0-D3(BJ)": [-15.4, -14.9, -14.5, -14.2], "r²SCAN-D4": [-15.1, -14.7, -14.3, -14.0], "range": [2.5, 2.0, 1.7, 1.5]}, "ωB97M-V_log10_chance_per_collision": [-8.4, -7.5, -6.9, -6.4], "ωB97M-V_limited_at_300_°C_by": "a saddle", "ωB97M-V_tunnelling_factor_at_the_highest_saddle": [7.6, 3.3, 2.2, 1.8]}, "run_times": ["search over shapes, conformers and spins, with the learned potential OrbMol-v2, 2 runs (26 to 27 atoms): 146 to 177 s each on 16 vCPUs (AMD EPYC).", "ωB97X-D3(BJ) relaxations and vibrations, and single points in four functionals, in PySCF, 2 runs (26 to 27 atoms): 2,553 to 2,766 s each on 16 vCPUs (AMD EPYC, Intel Xeon).", "search over shapes, conformers and spins, with the learned potential OrbMol-v2, 2 runs (4 to 5 atoms): 9 to 13 s each on 4 vCPUs (AMD EPYC, Intel Xeon).", "ωB97X-D3(BJ) relaxations and vibrations, and single points in four functionals, in PySCF, 2 runs (4 to 5 atoms): 15 to 17 s each on 4 vCPUs (AMD EPYC).", "search for a reaction's path, with the learned potential OrbMol-v2, 2 runs (31 atoms): 843 to 1,033 s each on 16 vCPUs (AMD EPYC, Intel Xeon).", "ωB97X-D3(BJ) saddle search and vibrations, and single points in four functionals, in PySCF (31 atoms): 5,948 s on 16 vCPUs (AMD EPYC).", "ωB97X-D3(BJ) relaxation of a complex, its vibrations, and single points in four functionals, in PySCF (31 atoms): 7,606 s on 16 vCPUs (Intel Xeon)."]}